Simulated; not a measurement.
{"material": "amorphous Si₅₇Sc₂₄La₁₉ oxynitride with 27% N", "family": "silicate, aluminate and oxynitride glasses", "design": {"Al": 0, "Mg": 0, "Sr": 0, "La": 19, "Y": 0, "Sc": 24, "Ta": 0, "Ti": 0, "nitrogen": 27}, "nominal_atomic_percent": {"Si": 22.16, "Sc": 9.33, "La": 7.38, "O": 44.62, "N": 16.5}, "method": "One small cell of this glass, which a learned potential quenched from the melt. r²SCAN in the DFT code relaxed the atoms without spin, in a cell whose volume the potential had set, and HSE06 was run on the result. A gap lies between a cell's highest filled and lowest empty levels at Γ, so tail and defect states count. The formation energy is from the elements' crystals and O₂ and N₂ molecules, with no correction. The quench is many orders of magnitude faster than any real melt's, and the glass has no hydrogen or pores, so a deposited film may be denser or lighter. This composition may crystallise, unmix or lose nitrogen when it is really melted.", "check_against_measurements": "None of these values has been checked against measurements.", "atoms_in_the_cell": {"La": 6, "N": 13, "O": 36, "Sc": 7, "Si": 18}, "shows_crystalline_order": false, "formation_energy_ev_per_atom": -2.742, "r2scan_gap_ev": 3.563, "hse06_gap_ev": 4.726, "relaxation": {"converged": true, "steps": 7, "energy_change_ev": -0.136, "largest_force_left_ev_per_angstrom": 0.037}, "structure_from_the_learned_potential": {"cubic_cell_side_angstrom": 10.212, "positions_angstrom": {"La": [[8.327, 9.747, 5.258], [1.139, 4.429, 5.365], [0.208, 2.317, 8.408], [4.934, 6.782, 0.869], [9.976, 1.508, 2.152], [9.445, 5.28, 1.805]], "N": [[9.328, 10.079, 7.764], [5.798, 1.814, 2.681], [10.018, 7.459, 8.366], [6.831, 0.824, 9.313], [4.762, 2.226, 5.302], [4.196, 7.881, 6.931], [7.13, 6.848, 7.766], [8.132, 8.646, 9.982], [2.855, 10.056, 5.451], [7.632, 1.758, 4.744], [0.431, 8.535, 5.822], [3.225, 4.512, 1.367], [4.116, 0.482, 7.966]], "O": [[1.905, 9.269, 8.01], [8.41, 5.807, 9.704], [1.442, 10.189, 1.165], [10.177, 8.052, 1.66], [4.264, 5.037, 6.629], [5.866, 10.031, 4.522], [1.934, 8.676, 3.377], [8.232, 3.179, 1.878], [4.045, 0.969, 0.836], [9.377, 0.963, 10.155], [7.866, 7.028, 1.975], [4.074, 6.172, 9.074], [10.044, 4.859, 7.614], [9.424, 3.95, 4.1], [6.223, 7.518, 5.232], [1.311, 5.571, 3.123], [5.881, 3.224, 8.141], [7.331, 4.246, 5.805], [6.06, 4.431, 2.954], [3.924, 6.581, 3.068], [2.019, 6.148, 7.345], [9.567, 2.772, 6.307], [6.416, 9.34, 7.306], [2.681, 8.052, 0.861], [2.572, 3.356, 9.021], [5.087, 9.063, 9.767], [0.841, 3.273, 0.782], [1.211, 5.522, 9.842], [8.25, 3.139, 8.959], [5.22, 8.715, 2.243], [2.599, 1.754, 3.561], [6.111, 3.188, 0.486], [0.212, 0.308, 4.165], [2.337, 2.478, 6.234], [8.069, 9.776, 2.203], [3.332, 4.327, 4.113]], "Sc": [[5.293, 4.352, 4.894], [4.008, 2.817, 7.571], [3.052, 9.831, 10.015], [4.701, 8.354, 4.083], [3.784, 2.458, 2.113], [7.819, 4.779, 7.765], [5.918, 0.07, 1.365]], "Si": [[8.53, 8.396, 1.463], [8.473, 10.196, 9.246], [3.152, 1.579, 5.084], [0.294, 8.85, 7.464], [5.599, 10.062, 8.555], [6.635, 3.192, 2.072], [6.777, 2.571, 9.323], [3.675, 6.29, 7.537], [3.298, 9.461, 7.033], [0.702, 6.02, 8.354], [6.035, 7.772, 6.828], [8.353, 7.251, 8.947], [2.906, 5.315, 2.869], [1.312, 9.444, 4.725], [6.008, 1.429, 4.37], [8.444, 3.163, 5.186], [1.495, 8.677, 1.788], [2.072, 4.177, 0.154]]}}, "structure_relaxed_by_dft": {"cubic_cell_side_angstrom": 10.212, "positions_angstrom": {"La": [[8.36, 9.754, 5.296], [1.124, 4.458, 5.35], [0.171, 2.317, 8.392], [4.934, 6.746, 0.872], [9.961, 1.497, 2.145], [9.427, 5.288, 1.797]], "N": [[9.298, 10.053, 7.747], [5.825, 1.768, 2.673], [10.012, 7.462, 8.373], [6.827, 0.824, 9.313], [4.782, 2.252, 5.288], [4.179, 7.883, 6.97], [7.125, 6.867, 7.766], [8.134, 8.647, 9.988], [2.846, 10.083, 5.466], [7.649, 1.763, 4.726], [0.442, 8.548, 5.815], [3.213, 4.491, 1.364], [4.104, 0.477, 7.985]], "O": [[1.892, 9.29, 8.013], [8.41, 5.826, 9.714], [1.472, 10.198, 1.154], [10.192, 8.07, 1.663], [4.244, 5.049, 6.624], [5.847, 10.025, 4.562], [1.954, 8.679, 3.374], [8.244, 3.177, 1.878], [4.088, 0.978, 0.821], [9.377, 0.975, 10.122], [7.882, 7.046, 1.993], [4.095, 6.115, 9.071], [10.028, 4.863, 7.619], [9.405, 3.989, 4.104], [6.175, 7.494, 5.251], [1.314, 5.56, 3.129], [5.816, 3.21, 8.176], [7.332, 4.244, 5.828], [6.051, 4.389, 2.958], [3.922, 6.572, 3.09], [2.007, 6.15, 7.369], [9.598, 2.765, 6.275], [6.397, 9.339, 7.304], [2.674, 8.043, 0.854], [2.557, 3.351, 9.003], [5.114, 9.051, 9.78], [0.825, 3.258, 0.749], [1.201, 5.522, 9.85], [8.212, 3.165, 8.951], [5.273, 8.694, 2.239], [2.637, 1.739, 3.536], [6.106, 3.184, 0.505], [0.223, 0.303, 4.136], [2.348, 2.484, 6.22], [8.1, 9.807, 2.176], [3.341, 4.3, 4.088]], "Sc": [[5.252, 4.399, 4.895], [3.978, 2.834, 7.564], [3.079, 9.826, 10.043], [4.727, 8.362, 4.071], [3.835, 2.451, 2.105], [7.827, 4.8, 7.764], [5.958, 0.045, 1.35]], "Si": [[8.546, 8.411, 1.465], [8.456, 10.191, 9.245], [3.168, 1.595, 5.069], [0.296, 8.841, 7.463], [5.591, 10.055, 8.557], [6.652, 3.162, 2.081], [6.752, 2.575, 9.328], [3.659, 6.289, 7.555], [3.286, 9.467, 7.046], [0.689, 6.022, 8.371], [6.011, 7.776, 6.841], [8.342, 7.264, 8.947], [2.904, 5.302, 2.862], [1.327, 9.451, 4.712], [6.023, 1.417, 4.374], [8.443, 3.17, 5.187], [1.509, 8.693, 1.786], [2.06, 4.172, 0.146]]}}, "run_times": ["a learned potential's quench at 7 K/ps in LAMMPS, 4 melts to a run, 4 runs (399 to 401 atoms): 4,302 to 4,698 s each on 4 vCPUs (AMD EPYC).", "a learned potential's quench of 6 small cells in LAMMPS (80 atoms): 259 s on 4 vCPUs (AMD EPYC).", "r²SCAN relaxation, 6 runs (80 to 82 atoms): 36 to 110 s each on 16 vCPUs (AMD EPYC, Intel Xeon).", "r²SCAN single point, 6 runs (80 to 82 atoms): 6 to 15 s each on 16 vCPUs (AMD EPYC, Intel Xeon).", "HSE06 single point, 6 runs (80 to 82 atoms): 20 to 42 s each on 16 vCPUs (AMD EPYC, Intel Xeon)."]}